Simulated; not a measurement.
{"series": "Ti clusters on bare TiC(100)", "what_changes": "the number of atoms", "about": "These values are gathered from the members' own records, and the series may have further members that aren't given here. A pair of members is compared in the methods that have both. The methods disagree on it if two put it in opposite orders, each by more than any stated margin, and it's otherwise too close to tell if one is within that margin. Signs are counted likewise. A percentage is null where the mean size is within the margin. Agreement between methods doesn't show that they're right.", "quantities": [{"quantity": "binding of the last atom, against a lone adatom, in eV", "methods_and_checks": ["Slab DFT in our DFT code, on the lowest flat and heaped clusters that a search with learned potentials and DFT found. Each semilocal method relaxed those, and any hybrid's or VASP's values are single points. A positive binding is a gain. One that breaks or much stretches a bond of the slab counts as reacted, and is used only where no other was found, or where most clusters react. A cluster is heaped if an atom sits on top of others, or stands over 1.2 Å above one and clearly further from the slab, so an upright one counts. Any other is called flat, and can be tilted, puckered or even three-dimensional. Either may be a saddle. This method missed our own marks against measurements. In r²SCAN+rVV10, dimers' binding on metals had a median error of 47% (0.09 eV; always guessing the measured median gives 34%), too strong in 6 of 14, with the right sign in 10 of 11 changes over 0.1 eV. Lone atoms' binding, nearly all on metals, had a median error of 26% (0.53 eV; always guessing the measured median gives 15%), too strong in 21 of 26, with the right sign in 48 of 62 changes over 0.1 eV. Whether the flat cluster of six is the lower gave the observed wetting in 50 of 59 pairs, and wrongly said 'wets' in 9 and 'does not wet' in 0, while guessing that metals alone are wetted gets 50. No nitride, silica or passivated face was among these. The search can miss a form's lowest cluster, and the slab, its mesh or a sheet's cell can be too small. A search of twice the effort from another seed, on 25 random pairs whose surface mostly stays intact, ended over 0.1 eV lower for 8 of 129 structures and as much higher for 1 (by at most 1.2 eV, or 11% of that one's binding against free atoms). It found 6 forms that the first hadn't, and missed 3. With a denser mesh (and a metal one layer thicker) or a wider sheet, the binding per atom of 12 clusters of four against free atoms moved by at most 0.09 eV (2%). Heaped less flat moved by at most 0.11 eV (10% of its mean size), but for one case whose new search missed the lowest heap, by 2.0 eV."], "members": [{"member": "2 atoms", "r²SCAN+rVV10": 0.23, "RPBE": 0.51, "PBEsol": 0.54}, {"member": "3 atoms", "note": "Its own record lists doubts.", "r²SCAN+rVV10": 0.62, "RPBE": 0.8, "PBEsol": 0.98}, {"member": "4 atoms", "note": "A reacted structure lies 0.4 eV lower in r²SCAN+rVV10. Its own record lists doubts.", "r²SCAN+rVV10": 0.54, "RPBE": 0.63, "PBEsol": 0.66}, {"member": "5 atoms", "note": "A reacted structure lies 0.3 eV lower in r²SCAN+rVV10. Its own record lists doubts.", "r²SCAN+rVV10": 0.6, "RPBE": 0.68, "PBEsol": 0.7}, {"member": "6 atoms", "note": "A reacted structure lies 0.3 eV lower in r²SCAN+rVV10. Its own record lists doubts.", "r²SCAN+rVV10": 0.41, "RPBE": 0.68, "PBEsol": 0.86}], "agreement": {"margin": 0.05, "all methods": {"on_each_member's_sign": {"agree": 5, "disagree": 0}, "on_each_pair's_order": {"agree": 6, "disagree": 2, "too_close_to_tell": 2}}, "RPBE against r²SCAN+rVV10": {"on_each_member's_sign": {"agree": 5, "disagree": 0}, "on_each_pair's_order": {"agree": 6, "disagree": 0, "too_close_to_tell": 4}, "mean_difference": 0.18, "mean_absolute_difference_as_percent_of_the_mean_size": 37.5, "mean_absolute_difference_in_changes_between_members_as_percent_of_their_mean_size": 59.8}, "PBEsol against r²SCAN+rVV10": {"on_each_member's_sign": {"agree": 5, "disagree": 0}, "on_each_pair's_order": {"agree": 6, "disagree": 2, "too_close_to_tell": 2}, "mean_difference": 0.268, "mean_absolute_difference_as_percent_of_the_mean_size": 55.8, "mean_absolute_difference_in_changes_between_members_as_percent_of_their_mean_size": 96.9}}}, {"quantity": "energy per atom over the bulk metal, in eV", "methods_and_checks": ["Slab DFT in our DFT code, on the lowest flat and heaped clusters that a search with learned potentials and DFT found. Each semilocal method relaxed those, and any hybrid's or VASP's values are single points. A positive binding is a gain. One that breaks or much stretches a bond of the slab counts as reacted, and is used only where no other was found, or where most clusters react. A cluster is heaped if an atom sits on top of others, or stands over 1.2 Å above one and clearly further from the slab, so an upright one counts. Any other is called flat, and can be tilted, puckered or even three-dimensional. Either may be a saddle. This method missed our own marks against measurements. In r²SCAN+rVV10, dimers' binding on metals had a median error of 47% (0.09 eV; always guessing the measured median gives 34%), too strong in 6 of 14, with the right sign in 10 of 11 changes over 0.1 eV. Lone atoms' binding, nearly all on metals, had a median error of 26% (0.53 eV; always guessing the measured median gives 15%), too strong in 21 of 26, with the right sign in 48 of 62 changes over 0.1 eV. Whether the flat cluster of six is the lower gave the observed wetting in 50 of 59 pairs, and wrongly said 'wets' in 9 and 'does not wet' in 0, while guessing that metals alone are wetted gets 50. No nitride, silica or passivated face was among these. The search can miss a form's lowest cluster, and the slab, its mesh or a sheet's cell can be too small. A search of twice the effort from another seed, on 25 random pairs whose surface mostly stays intact, ended over 0.1 eV lower for 8 of 129 structures and as much higher for 1 (by at most 1.2 eV, or 11% of that one's binding against free atoms). It found 6 forms that the first hadn't, and missed 3. With a denser mesh (and a metal one layer thicker) or a wider sheet, the binding per atom of 12 clusters of four against free atoms moved by at most 0.09 eV (2%). Heaped less flat moved by at most 0.11 eV (10% of its mean size), but for one case whose new search missed the lowest heap, by 2.0 eV."], "members": [{"member": "2 atoms", "r²SCAN+rVV10": 0.97, "RPBE": 0.99, "PBEsol": 1.0}, {"member": "3 atoms", "note": "Its own record lists doubts.", "r²SCAN+rVV10": 0.81, "RPBE": 0.81, "PBEsol": 0.77}, {"member": "4 atoms", "note": "A reacted structure lies 0.4 eV lower in r²SCAN+rVV10. Its own record lists doubts.", "r²SCAN+rVV10": 0.74, "RPBE": 0.76, "PBEsol": 0.73}, {"member": "5 atoms", "note": "A reacted structure lies 0.3 eV lower in r²SCAN+rVV10. Its own record lists doubts.", "r²SCAN+rVV10": 0.69, "RPBE": 0.72, "PBEsol": 0.7}, {"member": "6 atoms", "note": "A reacted structure lies 0.3 eV lower in r²SCAN+rVV10. Its own record lists doubts.", "r²SCAN+rVV10": 0.69, "RPBE": 0.69, "PBEsol": 0.65}], "agreement": {"margin": 0.04, "all methods": {"on_each_member's_sign": {"agree": 5, "disagree": 0}, "on_each_pair's_order": {"agree": 7, "disagree": 0, "too_close_to_tell": 3}}, "RPBE against r²SCAN+rVV10": {"on_each_member's_sign": {"agree": 5, "disagree": 0}, "on_each_pair's_order": {"agree": 8, "disagree": 0, "too_close_to_tell": 2}, "mean_difference": 0.014, "mean_absolute_difference_as_percent_of_the_mean_size": 1.8, "mean_absolute_difference_in_changes_between_members_as_percent_of_their_mean_size": 11.8}, "PBEsol against r²SCAN+rVV10": {"on_each_member's_sign": {"agree": 5, "disagree": 0}, "on_each_pair's_order": {"agree": 7, "disagree": 0, "too_close_to_tell": 3}, "mean_difference": -0.01, "mean_absolute_difference_as_percent_of_the_mean_size": 3.3, "mean_absolute_difference_in_changes_between_members_as_percent_of_their_mean_size": 27.9}}}, {"quantity": "heaped less flat, for the whole cluster (positive if flat is lower), in eV", "methods_and_checks": ["Slab DFT in our DFT code, on the lowest flat and heaped clusters that a search with learned potentials and DFT found. Each semilocal method relaxed those, and any hybrid's or VASP's values are single points. A positive binding is a gain. One that breaks or much stretches a bond of the slab counts as reacted, and is used only where no other was found, or where most clusters react. A cluster is heaped if an atom sits on top of others, or stands over 1.2 Å above one and clearly further from the slab, so an upright one counts. Any other is called flat, and can be tilted, puckered or even three-dimensional. Either may be a saddle. This method missed our own marks against measurements. In r²SCAN+rVV10, dimers' binding on metals had a median error of 47% (0.09 eV; always guessing the measured median gives 34%), too strong in 6 of 14, with the right sign in 10 of 11 changes over 0.1 eV. Lone atoms' binding, nearly all on metals, had a median error of 26% (0.53 eV; always guessing the measured median gives 15%), too strong in 21 of 26, with the right sign in 48 of 62 changes over 0.1 eV. Whether the flat cluster of six is the lower gave the observed wetting in 50 of 59 pairs, and wrongly said 'wets' in 9 and 'does not wet' in 0, while guessing that metals alone are wetted gets 50. No nitride, silica or passivated face was among these. The search can miss a form's lowest cluster, and the slab, its mesh or a sheet's cell can be too small. A search of twice the effort from another seed, on 25 random pairs whose surface mostly stays intact, ended over 0.1 eV lower for 8 of 129 structures and as much higher for 1 (by at most 1.2 eV, or 11% of that one's binding against free atoms). It found 6 forms that the first hadn't, and missed 3. With a denser mesh (and a metal one layer thicker) or a wider sheet, the binding per atom of 12 clusters of four against free atoms moved by at most 0.09 eV (2%). Heaped less flat moved by at most 0.11 eV (10% of its mean size), but for one case whose new search missed the lowest heap, by 2.0 eV."], "members": [{"member": "3 atoms", "note": "Its own record lists doubts.", "r²SCAN+rVV10": 2.4, "RPBE": 2.41, "PBEsol": 3.07}, {"member": "4 atoms", "note": "A reacted structure lies 0.4 eV lower in r²SCAN+rVV10. Its own record lists doubts.", "r²SCAN+rVV10": 1.47, "RPBE": 1.2, "PBEsol": 1.54}, {"member": "5 atoms", "note": "A reacted structure lies 0.3 eV lower in r²SCAN+rVV10. Its own record lists doubts.", "r²SCAN+rVV10": 0.7, "RPBE": 0.81, "PBEsol": 0.78}, {"member": "6 atoms", "note": "A reacted structure lies 0.3 eV lower in r²SCAN+rVV10. Its own record lists doubts.", "r²SCAN+rVV10": 0.35, "RPBE": 0.37, "PBEsol": 0.69}], "agreement": {"margin": 0.05, "all methods": {"on_each_member's_sign": {"agree": 4, "disagree": 0}, "on_each_pair's_order": {"agree": 6, "disagree": 0}}, "RPBE against r²SCAN+rVV10": {"on_each_member's_sign": {"agree": 4, "disagree": 0}, "on_each_pair's_order": {"agree": 6, "disagree": 0}, "mean_difference": -0.0325, "mean_absolute_difference_as_percent_of_the_mean_size": 8.3, "mean_absolute_difference_in_changes_between_members_as_percent_of_their_mean_size": 16.6}, "PBEsol against r²SCAN+rVV10": {"on_each_member's_sign": {"agree": 4, "disagree": 0}, "on_each_pair's_order": {"agree": 6, "disagree": 0}, "mean_difference": 0.29, "mean_absolute_difference_as_percent_of_the_mean_size": 23.6, "mean_absolute_difference_in_changes_between_members_as_percent_of_their_mean_size": 29.8}}}]}